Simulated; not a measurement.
{"series": "Thermal ALD on Ti₅Si₃(0001) from TiI4", "what_changes": "the co-reactant", "about": "These values are gathered from the members' own records, and the series may have further members that aren't given here. A pair of members is compared in the methods that have both. The methods disagree on it if two put it in opposite orders, each by more than any stated margin, and it's otherwise too close to tell if one is within that margin. Signs are counted likewise. A percentage is null where the mean size is within the margin. Agreement between methods doesn't show that they're right.", "quantities": [{"quantity": "the lowest temperature at which the film grows, limited or not, in K", "methods_and_checks": ["Our own mean-field simulations of thermal ALD on one face of the film, every 25 °C from 50 to 650 °C, with rate constants from plane-wave DFT: rev-vdW-DF2's structures and vibrations, and each functional's single points. Doses are 10 Pa of the precursor for 2 s and 100 Pa of each co-reactant for 10 s. optB88-vdW is close kin to rev-vdW-DF2, and RPBE has no dispersion, which can give a molecule a false barrier to landing. The model has only the film's own surface and buries free carbon only where a quantity says so, so it can miss the decomposition that ends a real window. It assumes that by-products never return, so that an uphill cycle can run, that a dose of Si or B limits itself, and that just one layer of a compound film can react in a cycle, and mixes freely. It also assumes that H and a co-reactant's own species don't crowd the precursor's, though in DFT's layers they do. Many windows rest on that, so a note gives rev-vdW-DF2's value with shared crowding where it differs. Each cycle has its own list of steps, whose choice can change a carbon-bearing precursor's growth hundreds of times, and decide whether there is any. A full layer can jam, since a step's products need their whole size in it, which can give a false lack of growth. Growth can be very sensitive to those sizes: making one residue 7% smaller cut one cycle's a hundredfold, and giving fragments that differ only in H their own sizes, in place of one, moved some onsets by over 200 K, in several functionals alike. Growth counts as the film's where it's near its composition, the precursor doesn't go on depositing with its residues, and no one foreign solid stays favoured, with over one atom a nm² of its foreign elements on the face, through all the doses (in unlimited growth, the precursor's) of the last cycle, or of most of the last ones where they swing. One usually is after some dose, so a real film may be impure. Growth doesn't count as self-limited where a longer dose of the precursor, or of a co-reactant with Al or Zn, was found to raise the deposit steeply, to several layers. All four functionals put every checked deposition from a halide, a carbonyl or RuO4 too far uphill, by about half of its enthalpy's mean size, so a lack of growth, or etching, may be false even where they agree. This model missed our pass mark against published processes (70% of each outcome right, and temperatures within 50 K, better than guessing their median and 75% in order). So did an earlier version, whose cases guided its changes. It ran at its own doses, on flat faces, and is fitted to no case, but wasn't built blind to any. Growth counted, self-limited or not, at any temperature that the paper tried, unless one foreign solid stayed favoured. The figures are rev-vdW-DF2's. Its new cases are too few for a pass. Of 6 processes that grew the metal, it grew it in 3, but all of those are just old cases with one more dose. In 6 that grew an oxide or a nitride, it grew no metal, but nothing else either. For 7 precursors, its temperatures of decomposition were a mean 219 K from the published ones (42% of the absolute temperature; +162 K with its sign), or 120 K (23%; +40 K) if their carbon can become graphite, against 85 K for guessing their median. Many of the published ones are only upper bounds, and one is disputed. On the old cases, which are no test of the changes, it grew the metal in 19 of the 24 that did (RPBE in 4, and rev-vdW-DF2 in 2 if every adsorbate crowds every other), and wrongly in 3 of the 11 that didn't. It was off by 78 K (16%; +58 K) in 18 lowest reported temperatures of growth, against 47 K for guessing, and by 267 K (50%; +255 K) in 8 of decomposition, or 126 K (24%; +37 K) with graphite, against 86 K. Temperatures outside 50 to 650 °C count as those ends, and without graphite 9 of the 15 precursors didn't decompose below 650 °C. Most of the processes that grew the metal burn the ligands of Ru, Rh or Ir, and none confirms the model's growth from a chloride, or of a silicide or an aluminide. The model also missed our pass mark on published processes for Co, Cu, Ni, Pt, W and four nitrides, with no silicide or aluminide among them. They were listed beforehand, but the model was then changed after runs on closely related cycles, and a few weren't calculated. In rev-vdW-DF2 it grew the metal in 13 of 15 that did (7 if every adsorbate crowds every other, and 4 in RPBE), though two of those were only a Cu precursor's own decomposition. The count stayed at 13 until more of nitrogen's steps were added, which made it 14, but that came after these results had been seen, so the gain is no test. It grew the metal in just 2 of 12 more that had been set aside as poorer tests. It grew a conducting nitride in 2 of 10 that did, and only from 450 °C. Of 28 that gave an oxide, another nitride or nothing, it wrongly grew the conductor in 11 (4 with that crowding), and nothing in 14. With O₂ or O₃ as the only co-reactant, all 12 processes of Co, Cu, Ni and W really gave oxides, but it gave the metal in 7. It was off by a mean 122 K (23% of the absolute temperature; +89 K with its sign) in 11 lowest reported temperatures of growth, most of all on the nitrides, against 79 K for guessing their median. In 11 temperatures of decomposition, many only bounds and none on Cu or Ni, it was off by 264 K (51%; +264 K), or 135 K (26%; +84 K) with graphite, against 66 K. Those figures count as 650 °C the 2 that didn't grow below that, and the 7 that didn't decompose (1 with graphite)."], "members": [{"member": "Si2Cl6 and then H2", "note": "None up to 923 K in rev-vdW-DF2, r²SCAN+rVV10, optB88-vdW and RPBE. In rev-vdW-DF2 at 350 to 400 °C a dose converts or removes nearly all of the main solid in the one layer within reach, so with a deeper reach it might go on."}, {"member": "Si2H6", "note": "None up to 923 K in rev-vdW-DF2, r²SCAN+rVV10, optB88-vdW and RPBE. TiI3 (which is assumed to be as volatile as TiBr3) leaves as fast as its vapour pressure in the model allows at 200 °C in optB88-vdW. That rate is an upper bound, and the pressure can be several powers of ten off, so any etching, onset or end of growth there is unsure. Up to 400 °C the film is etched as TiI3 (which is assumed to be as volatile as TiBr3) in only some functionals (400 °C in RPBE), so that may be their error."}, {"member": "Si3H8", "note": "None up to 923 K in rev-vdW-DF2, r²SCAN+rVV10, optB88-vdW and RPBE. Up to 400 °C the film is etched as TiI3 (which is assumed to be as volatile as TiBr3) in only some functionals (400 °C in RPBE), so that may be their error."}, {"member": "SiCl4 and then H2", "note": "None up to 923 K in rev-vdW-DF2, r²SCAN+rVV10, optB88-vdW and RPBE. In optB88-vdW the equations couldn't be integrated at some temperatures up to 400 °C, which count as giving no growth. In rev-vdW-DF2 at 350 to 400 °C a dose converts or removes nearly all of the main solid in the one layer within reach, so with a deeper reach it might go on."}, {"member": "SiH2Cl2", "note": "None up to 923 K in rev-vdW-DF2, r²SCAN+rVV10, optB88-vdW and RPBE. In RPBE the equations couldn't be integrated at some temperatures up to 400 °C, which count as giving no growth. At 175 and 250 to 275 °C in RPBE the cycles don't settle, but swing, and their mean is given. Such swings need the model's uniform layer, and may not be real. In rev-vdW-DF2 at 275 to 400 °C a dose converts or removes nearly all of the main solid in the one layer within reach, so with a deeper reach it might go on."}, {"member": "SiH2I2", "note": "None up to 923 K in rev-vdW-DF2, r²SCAN+rVV10, optB88-vdW and RPBE. TiI3 (which is assumed to be as volatile as TiBr3) leaves as fast as its vapour pressure in the model allows at 200 °C in optB88-vdW. That rate is an upper bound, and the pressure can be several powers of ten off, so any etching, onset or end of growth there is unsure. At 275 °C in optB88-vdW the cycles don't settle, but swing, and their mean is given. Such swings need the model's uniform layer, and may not be real. Up to 400 °C the film is etched as TiI3 (which is assumed to be as volatile as TiBr3) in only some functionals (325 to 400 °C in RPBE), so that may be their error."}, {"member": "SiH3CH3", "note": "None up to 923 K in rev-vdW-DF2, r²SCAN+rVV10, optB88-vdW and RPBE. Near or below the simulated amounts of C*, DFT's layers rebuild the face or react, so their saturation is unsure, and a real face may go on reacting."}, {"member": "SiH3Cl", "note": "None up to 923 K in rev-vdW-DF2, r²SCAN+rVV10, optB88-vdW and RPBE. Up to 400 °C the film is etched as TiI3 (which is assumed to be as volatile as TiBr3) in only some functionals (400 °C in RPBE), so that may be their error."}, {"member": "SiH3N(CH3)2", "note": "None up to 923 K in rev-vdW-DF2, r²SCAN+rVV10, optB88-vdW and RPBE. Up to 400 °C the film is etched as TiI3 (which is assumed to be as volatile as TiBr3) in only some functionals (400 °C in RPBE), so that may be their error."}, {"member": "SiH4", "note": "None up to 923 K in rev-vdW-DF2. TiI3 (which is assumed to be as volatile as TiBr3) leaves as fast as its vapour pressure in the model allows at 200 °C in r²SCAN+rVV10; 225 °C in optB88-vdW. That rate is an upper bound, and the pressure can be several powers of ten off, so any etching, onset or end of growth there is unsure. Up to 400 °C the film is etched as TiI3 (which is assumed to be as volatile as TiBr3) in only some functionals (400 °C in RPBE), so that may be their error. At 250 °C in r²SCAN+rVV10; 200 to 225 °C in optB88-vdW; 175 °C in RPBE the face grows under a layer of TiI3*, whose volatility is assumed and whose size is rough, so that growth may be false.", "r²SCAN+rVV10": 523.0, "optB88-vdW": 473.0, "RPBE": 448.0}, {"member": "SiH4 and then H2", "note": "None up to 923 K in rev-vdW-DF2. TiI3 (which is assumed to be as volatile as TiBr3) leaves as fast as its vapour pressure in the model allows at 200 °C in r²SCAN+rVV10; 225 °C in optB88-vdW. That rate is an upper bound, and the pressure can be several powers of ten off, so any etching, onset or end of growth there is unsure. Up to 400 °C the film is etched as TiI3 (which is assumed to be as volatile as TiBr3) in only some functionals (400 °C in RPBE), so that may be their error. At 250 °C in r²SCAN+rVV10; 200 to 225 °C in optB88-vdW; 175 °C in RPBE the face grows under a layer of TiI3*, whose volatility is assumed and whose size is rough, so that growth may be false.", "r²SCAN+rVV10": 523.0, "optB88-vdW": 473.0, "RPBE": 448.0}, {"member": "SiHCl3 and then H2", "note": "None up to 923 K in rev-vdW-DF2, r²SCAN+rVV10, optB88-vdW and RPBE. In RPBE the equations couldn't be integrated at some temperatures up to 400 °C, which count as giving no growth. In rev-vdW-DF2 at 275 to 400 °C a dose converts or removes nearly all of the main solid in the one layer within reach, so with a deeper reach it might go on."}], "agreement": {"all methods but RPBE": {"on_each_member's_sign": {"agree": 2, "disagree": 0}, "on_each_pair's_order": {"agree": 0, "disagree": 0, "too_close_to_tell": 1}}, "all methods": {"on_each_member's_sign": {"agree": 2, "disagree": 0}, "on_each_pair's_order": {"agree": 0, "disagree": 0, "too_close_to_tell": 1}}, "optB88-vdW against r²SCAN+rVV10": {"on_each_member's_sign": {"agree": 2, "disagree": 0}, "on_each_pair's_order": {"agree": 0, "disagree": 0, "too_close_to_tell": 1}, "mean_absolute_difference_as_percent_of_the_mean_size": 9.6, "mean_absolute_difference_in_changes_between_members_as_percent_of_their_mean_size": null}, "RPBE against r²SCAN+rVV10": {"on_each_member's_sign": {"agree": 2, "disagree": 0}, "on_each_pair's_order": {"agree": 0, "disagree": 0, "too_close_to_tell": 1}, "mean_absolute_difference_as_percent_of_the_mean_size": 14.3, "mean_absolute_difference_in_changes_between_members_as_percent_of_their_mean_size": null}}}, {"quantity": "the width of the film's window of self-limited growth up to 400 °C, in K (25 for each temperature in it)", "methods_and_checks": ["Our own mean-field simulations of thermal ALD on one face of the film, every 25 °C from 50 to 650 °C, with rate constants from plane-wave DFT: rev-vdW-DF2's structures and vibrations, and each functional's single points. Doses are 10 Pa of the precursor for 2 s and 100 Pa of each co-reactant for 10 s. optB88-vdW is close kin to rev-vdW-DF2, and RPBE has no dispersion, which can give a molecule a false barrier to landing. The model has only the film's own surface and buries free carbon only where a quantity says so, so it can miss the decomposition that ends a real window. It assumes that by-products never return, so that an uphill cycle can run, that a dose of Si or B limits itself, and that just one layer of a compound film can react in a cycle, and mixes freely. It also assumes that H and a co-reactant's own species don't crowd the precursor's, though in DFT's layers they do. Many windows rest on that, so a note gives rev-vdW-DF2's value with shared crowding where it differs. Each cycle has its own list of steps, whose choice can change a carbon-bearing precursor's growth hundreds of times, and decide whether there is any. A full layer can jam, since a step's products need their whole size in it, which can give a false lack of growth. Growth can be very sensitive to those sizes: making one residue 7% smaller cut one cycle's a hundredfold, and giving fragments that differ only in H their own sizes, in place of one, moved some onsets by over 200 K, in several functionals alike. Growth counts as the film's where it's near its composition, the precursor doesn't go on depositing with its residues, and no one foreign solid stays favoured, with over one atom a nm² of its foreign elements on the face, through all the doses (in unlimited growth, the precursor's) of the last cycle, or of most of the last ones where they swing. One usually is after some dose, so a real film may be impure. Growth doesn't count as self-limited where a longer dose of the precursor, or of a co-reactant with Al or Zn, was found to raise the deposit steeply, to several layers. All four functionals put every checked deposition from a halide, a carbonyl or RuO4 too far uphill, by about half of its enthalpy's mean size, so a lack of growth, or etching, may be false even where they agree. This model missed our pass mark against published processes (70% of each outcome right, and temperatures within 50 K, better than guessing their median and 75% in order). So did an earlier version, whose cases guided its changes. It ran at its own doses, on flat faces, and is fitted to no case, but wasn't built blind to any. Growth counted, self-limited or not, at any temperature that the paper tried, unless one foreign solid stayed favoured. The figures are rev-vdW-DF2's. Its new cases are too few for a pass. Of 6 processes that grew the metal, it grew it in 3, but all of those are just old cases with one more dose. In 6 that grew an oxide or a nitride, it grew no metal, but nothing else either. For 7 precursors, its temperatures of decomposition were a mean 219 K from the published ones (42% of the absolute temperature; +162 K with its sign), or 120 K (23%; +40 K) if their carbon can become graphite, against 85 K for guessing their median. Many of the published ones are only upper bounds, and one is disputed. On the old cases, which are no test of the changes, it grew the metal in 19 of the 24 that did (RPBE in 4, and rev-vdW-DF2 in 2 if every adsorbate crowds every other), and wrongly in 3 of the 11 that didn't. It was off by 78 K (16%; +58 K) in 18 lowest reported temperatures of growth, against 47 K for guessing, and by 267 K (50%; +255 K) in 8 of decomposition, or 126 K (24%; +37 K) with graphite, against 86 K. Temperatures outside 50 to 650 °C count as those ends, and without graphite 9 of the 15 precursors didn't decompose below 650 °C. Most of the processes that grew the metal burn the ligands of Ru, Rh or Ir, and none confirms the model's growth from a chloride, or of a silicide or an aluminide. The model also missed our pass mark on published processes for Co, Cu, Ni, Pt, W and four nitrides, with no silicide or aluminide among them. They were listed beforehand, but the model was then changed after runs on closely related cycles, and a few weren't calculated. In rev-vdW-DF2 it grew the metal in 13 of 15 that did (7 if every adsorbate crowds every other, and 4 in RPBE), though two of those were only a Cu precursor's own decomposition. The count stayed at 13 until more of nitrogen's steps were added, which made it 14, but that came after these results had been seen, so the gain is no test. It grew the metal in just 2 of 12 more that had been set aside as poorer tests. It grew a conducting nitride in 2 of 10 that did, and only from 450 °C. Of 28 that gave an oxide, another nitride or nothing, it wrongly grew the conductor in 11 (4 with that crowding), and nothing in 14. With O₂ or O₃ as the only co-reactant, all 12 processes of Co, Cu, Ni and W really gave oxides, but it gave the metal in 7. It was off by a mean 122 K (23% of the absolute temperature; +89 K with its sign) in 11 lowest reported temperatures of growth, most of all on the nitrides, against 79 K for guessing their median. In 11 temperatures of decomposition, many only bounds and none on Cu or Ni, it was off by 264 K (51%; +264 K), or 135 K (26%; +84 K) with graphite, against 66 K. Those figures count as 650 °C the 2 that didn't grow below that, and the 7 that didn't decompose (1 with graphite)."], "members": [{"member": "Si2Cl6 and then H2", "note": "In rev-vdW-DF2 at 350 to 400 °C a dose converts or removes nearly all of the main solid in the one layer within reach, so with a deeper reach it might go on.", "rev-vdW-DF2": 0.0, "r²SCAN+rVV10": 0.0, "optB88-vdW": 0.0, "RPBE": 0.0}, {"member": "Si2H6", "note": "TiI3 (which is assumed to be as volatile as TiBr3) leaves as fast as its vapour pressure in the model allows at 200 °C in optB88-vdW. That rate is an upper bound, and the pressure can be several powers of ten off, so any etching, onset or end of growth there is unsure. Up to 400 °C the film is etched as TiI3 (which is assumed to be as volatile as TiBr3) in only some functionals (400 °C in RPBE), so that may be their error.", "rev-vdW-DF2": 0.0, "r²SCAN+rVV10": 0.0, "optB88-vdW": 0.0, "RPBE": 0.0}, {"member": "Si3H8", "note": "Up to 400 °C the film is etched as TiI3 (which is assumed to be as volatile as TiBr3) in only some functionals (400 °C in RPBE), so that may be their error.", "rev-vdW-DF2": 0.0, "r²SCAN+rVV10": 0.0, "optB88-vdW": 0.0, "RPBE": 0.0}, {"member": "SiCl4 and then H2", "note": "In optB88-vdW the equations couldn't be integrated at some temperatures up to 400 °C, which count as giving no growth. In rev-vdW-DF2 at 350 to 400 °C a dose converts or removes nearly all of the main solid in the one layer within reach, so with a deeper reach it might go on.", "rev-vdW-DF2": 0.0, "r²SCAN+rVV10": 0.0, "optB88-vdW": 0.0, "RPBE": 0.0}, {"member": "SiH2Cl2", "note": "In RPBE the equations couldn't be integrated at some temperatures up to 400 °C, which count as giving no growth. At 175 and 250 to 275 °C in RPBE the cycles don't settle, but swing, and their mean is given. Such swings need the model's uniform layer, and may not be real. In rev-vdW-DF2 at 275 to 400 °C a dose converts or removes nearly all of the main solid in the one layer within reach, so with a deeper reach it might go on.", "rev-vdW-DF2": 0.0, "r²SCAN+rVV10": 0.0, "optB88-vdW": 0.0, "RPBE": 0.0}, {"member": "SiH2I2", "note": "TiI3 (which is assumed to be as volatile as TiBr3) leaves as fast as its vapour pressure in the model allows at 200 °C in optB88-vdW. That rate is an upper bound, and the pressure can be several powers of ten off, so any etching, onset or end of growth there is unsure. At 275 °C in optB88-vdW the cycles don't settle, but swing, and their mean is given. Such swings need the model's uniform layer, and may not be real. Up to 400 °C the film is etched as TiI3 (which is assumed to be as volatile as TiBr3) in only some functionals (325 to 400 °C in RPBE), so that may be their error.", "rev-vdW-DF2": 0.0, "r²SCAN+rVV10": 0.0, "optB88-vdW": 0.0, "RPBE": 0.0}, {"member": "SiH3CH3", "note": "Near or below the simulated amounts of C*, DFT's layers rebuild the face or react, so their saturation is unsure, and a real face may go on reacting.", "rev-vdW-DF2": 0.0, "r²SCAN+rVV10": 0.0, "optB88-vdW": 0.0, "RPBE": 0.0}, {"member": "SiH3Cl", "note": "Up to 400 °C the film is etched as TiI3 (which is assumed to be as volatile as TiBr3) in only some functionals (400 °C in RPBE), so that may be their error.", "rev-vdW-DF2": 0.0, "r²SCAN+rVV10": 0.0, "optB88-vdW": 0.0, "RPBE": 0.0}, {"member": "SiH3N(CH3)2", "note": "Up to 400 °C the film is etched as TiI3 (which is assumed to be as volatile as TiBr3) in only some functionals (400 °C in RPBE), so that may be their error.", "rev-vdW-DF2": 0.0, "r²SCAN+rVV10": 0.0, "optB88-vdW": 0.0, "RPBE": 0.0}, {"member": "SiH4", "note": "TiI3 (which is assumed to be as volatile as TiBr3) leaves as fast as its vapour pressure in the model allows at 200 °C in r²SCAN+rVV10; 225 °C in optB88-vdW. That rate is an upper bound, and the pressure can be several powers of ten off, so any etching, onset or end of growth there is unsure. Up to 400 °C the film is etched as TiI3 (which is assumed to be as volatile as TiBr3) in only some functionals (400 °C in RPBE), so that may be their error. At 250 °C in r²SCAN+rVV10; 200 to 225 °C in optB88-vdW; 175 °C in RPBE the face grows under a layer of TiI3*, whose volatility is assumed and whose size is rough, so that growth may be false.", "rev-vdW-DF2": 0.0}, {"member": "SiH4 and then H2", "note": "TiI3 (which is assumed to be as volatile as TiBr3) leaves as fast as its vapour pressure in the model allows at 200 °C in r²SCAN+rVV10; 225 °C in optB88-vdW. That rate is an upper bound, and the pressure can be several powers of ten off, so any etching, onset or end of growth there is unsure. Up to 400 °C the film is etched as TiI3 (which is assumed to be as volatile as TiBr3) in only some functionals (400 °C in RPBE), so that may be their error. At 250 °C in r²SCAN+rVV10; 200 to 225 °C in optB88-vdW; 175 °C in RPBE the face grows under a layer of TiI3*, whose volatility is assumed and whose size is rough, so that growth may be false.", "rev-vdW-DF2": 0.0}, {"member": "SiHCl3 and then H2", "note": "In RPBE the equations couldn't be integrated at some temperatures up to 400 °C, which count as giving no growth. In rev-vdW-DF2 at 275 to 400 °C a dose converts or removes nearly all of the main solid in the one layer within reach, so with a deeper reach it might go on.", "rev-vdW-DF2": 0.0, "r²SCAN+rVV10": 0.0, "optB88-vdW": 0.0, "RPBE": 0.0}]}]}